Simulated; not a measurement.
{"series": "Interstitials at the intrinsic stacking fault on (1 1 1) in diamond-cubic Si", "what_changes": "the guest", "about": "These values are gathered from the members' own records, and the series may have further members that aren't given here. A pair of members is compared in the methods that have both. The methods disagree on it if two put it in opposite orders, each by more than any stated margin, and it's otherwise too close to tell if one is within that margin. Signs are counted likewise. A percentage is null where the mean size is within the margin. Agreement between methods doesn't show that they're right.", "quantities": [{"quantity": "the segregation energy on the lowest site found in the fault's own layers, in eV", "methods_and_checks": ["Each energy is against a site far from the fault, and is negative where the fault binds the guest. r²SCAN relaxed a member in the DFT code, with plane waves and PAW, and any other functional is a single point on that structure, scaled to its own volume but for HSE06 and TASK. No segregation energy has been checked against a measurement."], "members": [{"member": "interstitial Cr, at a charge of +1", "r2SCAN": 0.002, "HSE06": -0.088, "PBEsol": 0.107}, {"member": "interstitial Fe, neutral", "r2SCAN": 0.004, "HSE06": 0.1, "PBEsol": -0.219}, {"member": "interstitial Co, at a charge of +1", "note": "In PBEsol the DFT code warned of changed_orbitals.", "r2SCAN": 0.006, "HSE06": 0.308, "PBEsol": -0.424}], "agreement": {"margin": 0.01, "all methods": {"on_each_member's_sign": {"agree": 0, "disagree": 3}, "on_each_pair's_order": {"agree": 0, "disagree": 3}}, "HSE06 against r2SCAN": {"on_each_member's_sign": {"agree": 0, "disagree": 0, "too_close_to_tell": 3}, "on_each_pair's_order": {"agree": 0, "disagree": 0, "too_close_to_tell": 3}, "mean_difference": 0.103, "mean_absolute_difference_as_percent_of_the_mean_size": null, "mean_absolute_difference_in_changes_between_members_as_percent_of_their_mean_size": null}, "PBEsol against r2SCAN": {"on_each_member's_sign": {"agree": 0, "disagree": 0, "too_close_to_tell": 3}, "on_each_pair's_order": {"agree": 0, "disagree": 0, "too_close_to_tell": 3}, "mean_difference": -0.183, "mean_absolute_difference_as_percent_of_the_mean_size": null, "mean_absolute_difference_in_changes_between_members_as_percent_of_their_mean_size": null}}}]}